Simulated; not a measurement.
{"formula": "Ti10AuSn6", "space_group": "P-31m", "property": "Bader charges", "method": {"name": "r²SCAN, with Bader's analysis of the density", "program": "our DFT code", "known_error": "In our tests on over 100 crystals, our DFT code's and VASP's mean charges of an element differed by 0.01 e in the median, and by about 0.3 e at most, in perchlorates, where our DFT code's match a calculation with all the electrons."}, "notes": ["Sites are numbered by element in the order of the structure's list, and are given only where an element's atoms differ by 0.05 e or more.", "A Bader charge is not an oxidation state: in a salt it's usually smaller, and in an alloy it also counts how the atoms share the space.", "Our own script averages the atoms' charges, and gives any maximum of the density on a bond between two like atoms of a non-metal or metalloid to those atoms.", "Electrons between the atoms, as in an electride, count as an atom's unless the density has a maximum there.", "The values leave out spin–orbit coupling.", "The remaining notes are on the crystal's structure and ground state.", "r²SCAN can give a metal moments that are too large, or that the real one lacks, and can choose the wrong order."], "values": {"mean_charges_e": {"Ti": 1.1, "Au": -1.59, "Sn": -1.57}, "charges_of_unlike_sites_e": {"Ti1": 1.01, "Ti2": 0.98, "Ti3": 1.17}, "mean_basin_volumes_Å3": {"Ti": 12.7, "Au": 26.4, "Sn": 28.2}}, "structure": {"cell": {"a": 8.156, "c": 5.602}, "sites": [["Ti", "2c", "1/3", "2/3", 0], ["Ti", "2d", "1/3", "2/3", 0.5], ["Ti", "6k", 0.2666, 0, 0.2749], ["Au", "1a", 0, 0, 0], ["Sn", "6k", 0.3851, 0, 0.7593]], "relaxed_in": "r²SCAN", "starting_structure": "a guess, made by putting other elements into another crystal's structure, and relaxing or resizing it with learned potentials"}, "ground_state": {"method": "r²SCAN", "program": "our DFT code", "energy_above_hull_meV_per_atom": 8, "magnetic_order": "ferromagnetic"}, "run_times": {"this_property": ["Our DFT code, r²SCAN single point with Bader charges (17 atoms, 324 k-points, spin-polarised): 69 s on 16 vCPUs (AMD EPYC)."]}}